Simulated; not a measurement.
{"series": "Interstitial B at the basal ⟨a⟩ edge dislocation in hcp elements", "what_changes": "the host", "about": "These values are gathered from the members' own records, and the series may have further members that aren't given here. A pair of members is compared in the methods that have both. The methods disagree on it if two put it in opposite orders, each by more than any stated margin, and it's otherwise too close to tell if one is within that margin. Signs are counted likewise. A percentage is null where the mean size is within the margin. Agreement between methods doesn't show that they're right.", "quantities": [{"quantity": "the binding energy at the best place found, in eV (positive for attraction)", "methods_and_checks": ["Plane-wave PAW DFT, on periodic arrays of dislocations 1 to 4 nm apart. PBEsol relaxed the structures, or RPBE those of Fe, Co and Ni, and the other methods are single points. This kind of calculation narrowly missed its check against measurements. r²SCAN gave 9 of 13 bindings within a factor of 1.5 (median error 18%), while H in Al, N in Fe, O in Ta and Ag in Al were 36 to 70% too weak. Differences between like cases had 13 of 16 signs right, but a median error of 53%, where 50% was allowed. That covers only the hosts Al, Fe, Ni, Cu, Ag, Ta and W."], "members": [{"member": "Co", "note": "Its record lists doubts.", "r²SCAN": 0.5}, {"member": "Ru"}]}]}